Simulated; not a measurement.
{"reaction": "ReF6 + BCl3 → ReClF5 + BCl2F", "what": "Exchange of ligands in the gas: F on Re changes places with Cl on the B of BCl3.", "about": "One reaction of two uncharged molecules in the gas. The first is a precursor for atomic layer or chemical vapour deposition, a fragment of one or the product of its earlier exchanges, and the other a co-reactant, etchant, by-product or radical that it may meet. Such reactions run where doses overlap, and are only analogues of those on a surface. The reaction was listed by rule, so the same pair may react faster in another way, and its molecules may never have been made. Each is taken as a monomer, though some, such as BH3 and many of Al's, dimerise. Formulas show which atoms are joined, and no multiple bonds.", "method": {"program": "PySCF 2.15.1, in Gaussian basis sets with density fitting. Elements beyond Kr have scalar-relativistic core potentials, and lighter ones no relativity.", "search": "The learned potential OrbMol-v2 searched each molecule's shapes, conformers and spins. It sought the path from random guesses with the bonds half made, and by drawing the free molecules together, and followed each saddle down on both sides. Isomers of one complex are taken to interconvert freely.", "structures": "The lowest few forms of each molecule and the lowest path's saddles were relaxed in ωB97X-D3(BJ), in def2-TZVP with def2-SVP on C and H. So were that path's intermediates, and the reactants' complex and the deepest one where the potential binds them by over 34 kJ/mol, in one whole spin. That functional also gave the harmonic vibrations (by finite differences), the dipoles, the Mayer bond orders and the Hirshfeld charges, whose free atoms are spherical, spin-restricted Hartree–Fock ones.", "energies": "Single points on those structures in def2-TZVPD, with no counterpoise correction. ωB97M-V is the main method, and each molecule has the spin that is lowest in it. Open shells are unrestricted, and so is a singlet saddle, pair's complex or molecule with a partly filled d shell, where ωB97X-D3(BJ) finds that lower. Those states were tested for stability only in that functional, from which the others start. The d⁰ molecules of Cr, Ru and Os were tested too, unless a doubt says otherwise, but are taken as open shells only where all four functionals prefer that by 8 kJ/mol or more, since exact exchange favours it. Other singlet molecules are restricted and untested. r²SCAN has no exact exchange, and usually puts barriers too low. Spin–orbit coupling is left out, but for the levels of free O, OH and halogen atoms, which are from separate first-order PBE0 runs in our DFT code.", "CCSD(T)": "On restricted Hartree–Fock orbitals with a frozen core, in def2-TZVPP, plus MP2's change on going to def2-QZVPP. It isn't extrapolated to a complete basis. Transition metals' outer s and p shells, and the d shells of Ga to Br and In to I, are correlated in these valence bases with no counterpoise correction, which overbinds their saddles and complexes (by up to 26 kJ/mol, or 39%, in a few tests in MP2).", "thermal_terms": "Ideal gases at 1 bar, of rigid rotors with unscaled harmonic vibrations, each in one conformer. The entropy of modes under about 100 cm⁻¹ is damped by Grimme's formula. All the methods share these terms.", "rates": "Transition-state theory from the free reactants over each saddle, with Eckart's tunnelling. That is in series with their meeting, as hard spheres 5 Å across, and with the products' parting, by detailed balance with such a meeting (or for a single product, with its falling apart at kT/h). They're forward rates, in the limit of high pressure, with any complex in a steady state. An error of 10 kJ/mol changes one eightfold at 300 °C. The shared entropies' error can be tenfold too, and isn't in the spread."}, "known_errors": ["Against measurements on small molecules, ωB97M-V missed three of our five marks. Its reaction enthalpies are off by 7 kJ/mol on average (8%) in 27 cases with no transition metal, which passed, and by 20 (24%) in 14 with one, which missed. Its 16 rates of abstraction are off threefold on average, which passed. Its 12 other rates are off twentyfold, and their changes between like cases by 106%, which missed. The worst are its only two of transition metals: Ti(NMe2)4 with NH3 is ten million times too slow, for no known reason, and Fe(CO)4 with H2, which changes spin, 20,000 times too fast. Its 20 activation energies are off by 7 kJ/mol (42%), which missed. In that order CCSD(T), which lacks that Ti case, is off by 6%, 16%, elevenfold, eightfold and 21%. Four more cases have no calculated rate. Nearly all the rates are of silanes and germanes, and none is of Mo, W, Ru, Rh or Ir, nor of an exchange between centres, a silylation, an addition to an oxo or a transfer of O.", "In 47 random cases with a rate, most of them small, a separate search from other random starts gave one over ten times higher in 1 (2%), by 300,000 times, and over ten times lower in 2.", "DFT refines only the potential's lowest saddle for a stage, unless that fails. "], "molecules": {"ReF6": {"spin": "doublet", "reacting_bonds": ["Re–F 1.82 Å, order 1.07"], "charges_e": ["Re +0.92"], "dipole_D": 0.0, "symmetry_number": 24}, "BCl3": {"spin": "singlet", "reacting_bonds": ["B–Cl 1.74 Å, order 1.33"], "charges_e": ["B +0.16"], "dipole_D": 0.0, "symmetry_number": 6}, "ReClF5": {"spin": "doublet", "reacting_bonds": ["Re–Cl 2.24 Å, order 1.22"], "charges_e": ["Re +0.84"], "dipole_D": 1.09, "symmetry_number": 4}, "BCl2F": {"spin": "singlet", "reacting_bonds": ["B–F 1.32 Å, order 1.27"], "charges_e": ["B +0.25"], "dipole_D": 0.28, "symmetry_number": 2}}, "reaction_enthalpy_at_298_K_kJ_mol": {"ωB97M-V": -49.5, "PW6B95-D3(BJ)": -57.4, "PBE0-D3(BJ)": -53.1, "r²SCAN-D4": -53.5, "CCSD(T)": -58.0, "range": "8.5 kJ/mol, 16% of their mean size", "signs": "agree"}, "of_which_zero_point_kJ_mol": 3.0, "reaction_entropy_at_298_K_J_mol_K": 17.8, "ωB97M-V_reaction_free_energy_at_1_bar_kJ_mol": {"100 °C": -55.9, "200 °C": -57.4, "300 °C": -58.8, "400 °C": -60.1}, "paths": [{"whole_spin": "doublet", "tries": 192, "path": "The lowest found. A lower one may exist.", "stages": [{"saddle_between": "the reactants' complex and an intermediate with both the old and the new bonds, by descents in DFT", "imaginary_mode_cm-1": "195i", "enthalpy_over_the_free_reactants_at_298_K_kJ_mol": {"ωB97M-V": 78.7, "PW6B95-D3(BJ)": 80.5, "PBE0-D3(BJ)": 85.3, "r²SCAN-D4": 79.7, "range": "6.6 kJ/mol, 8% of their mean size", "signs": "agree"}, "of_which_zero_point_kJ_mol": 6.0, "entropy_at_298_K_J_mol_K": -167.0, "parting": ["Re–F 1.95 Å, order 0.67", "B–Cl 1.83 Å, order 1.01"], "forming": ["Re–Cl 2.81 Å, order 0.37", "B–F 1.86 Å, order 0.35"], "charge_on_the_first_reactants_atoms_e": 0.05, "spin_on_them": 0.98, "structure_Å": "Re 0.00 0.00 0.00; F 0.41 1.31 -1.22; F -1.28 1.24 0.40; F -1.38 -1.37 0.18; F 0.71 -1.31 -1.06; F 0.04 -0.39 1.79; F 1.73 0.35 0.49; Cl -4.08 -1.34 -0.54; B -2.51 -1.62 -1.27; Cl -2.06 -3.21 -1.84; Cl -1.78 -0.20 -2.17"}, {"saddle_between": "an intermediate with both the old and the new bonds and the products' complex, by descents in DFT", "imaginary_mode_cm-1": "126i", "enthalpy_over_the_free_reactants_at_298_K_kJ_mol": {"ωB97M-V": 49.1, "PW6B95-D3(BJ)": 47.7, "PBE0-D3(BJ)": 53.0, "r²SCAN-D4": 47.3, "range": "5.7 kJ/mol, 12% of their mean size", "signs": "agree"}, "of_which_zero_point_kJ_mol": 7.0, "entropy_at_298_K_J_mol_K": -170.0, "parting": ["Re–F 2.29 Å, order 0.26", "B–Cl 2.11 Å, order 0.60"], "forming": ["Re–Cl 2.41 Å, order 0.77", "B–F 1.43 Å, order 0.84"], "charge_on_the_first_reactants_atoms_e": 0.04, "spin_on_them": 0.98, "structure_Å": "Re 0.00 0.00 0.00; F 0.80 1.40 -0.87; F 1.60 -0.90 -0.04; F -0.68 -2.14 -0.45; F -0.17 -0.97 1.54; F 0.04 1.37 1.23; F -1.82 0.22 -0.02; Cl 0.11 -3.55 -2.59; B -0.98 -2.38 -1.83; Cl -0.27 -0.46 -2.35; Cl -2.70 -2.43 -2.19"}], "lowest_complexes_found": [{"what": "an intermediate with both the old and the new bonds", "enthalpy_over_the_free_reactants_at_298_K_kJ_mol": {"ωB97M-V": 47.1, "PW6B95-D3(BJ)": 45.7, "PBE0-D3(BJ)": 50.0, "r²SCAN-D4": 45.2, "range": "4.8 kJ/mol, 10% of their mean size", "signs": "agree"}, "entropy_at_298_K_J_mol_K": -165.9, "parting": ["Re–F 2.17 Å, order 0.36", "B–Cl 1.98 Å, order 0.75"], "forming": ["Re–Cl 2.46 Å, order 0.69", "B–F 1.48 Å, order 0.75"], "charge_on_the_first_reactants_atoms_e": 0.04, "spin_on_them": 0.99}]}], "rates": {"°C": [100, 200, 300, 400], "log10_rate_constant_cm3_per_molecule_and_s": {"ωB97M-V": [-26.2, -23.8, -22.2, -21.0], "PW6B95-D3(BJ)": [-26.5, -24.0, -22.3, -21.1], "PBE0-D3(BJ)": [-27.1, -24.5, -22.8, -21.5], "r²SCAN-D4": [-26.4, -23.9, -22.2, -21.1], "range": [0.9, 0.7, 0.6, 0.5]}, "ωB97M-V_log10_chance_per_collision": [-16.6, -14.2, -12.6, -11.5], "ωB97M-V_limited_at_300_°C_by": "a saddle", "ωB97M-V_tunnelling_factor_at_the_highest_saddle": [1.0, 1.0, 1.0, 1.0]}, "doubts": ["An open 5d shell has strong spin–orbit coupling, which is left out, and can move these energies by tens of kJ/mol."], "run_times": ["search over shapes, conformers and spins, with the learned potential OrbMol-v2, 4 runs (4 to 7 atoms): 11 to 22 s each on 4 vCPUs (AMD EPYC, Intel Xeon).", "ωB97X-D3(BJ) relaxations and vibrations, and single points in four functionals, in PySCF, 2 runs (7 atoms): 1,198 to 1,621 s each on 16 vCPUs (AMD EPYC).", "ωB97X-D3(BJ) relaxations and vibrations, and single points in four functionals, in PySCF, 2 runs (4 atoms): 60 to 66 s each on 4 vCPUs (AMD EPYC).", "search for a reaction's path, with the learned potential OrbMol-v2, 2 runs (11 atoms): 263 to 513 s each on 16 vCPUs (AMD EPYC).", "ωB97X-D3(BJ) saddle search and vibrations, and single points in four functionals, in PySCF, 2 runs (11 atoms): 5,715 to 6,044 s each on 16 vCPUs (AMD EPYC).", "ωB97X-D3(BJ) relaxation of a complex, its vibrations, and single points in four functionals, in PySCF (11 atoms): 3,079 s on 16 vCPUs (AMD EPYC).", "CCSD(T) in a triple-zeta basis, and MP2 in that and a quadruple-zeta one, in PySCF, 2 runs (7 atoms): 3,675 to 5,913 s each on 16 vCPUs (AMD EPYC).", "CCSD(T) in a triple-zeta basis, and MP2 in that and a quadruple-zeta one, in PySCF, 2 runs (4 atoms): 59 to 63 s each on 4 vCPUs (AMD EPYC)."]}